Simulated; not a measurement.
{"subject": "Diffusion of Mg in place of Ru, with one Ru vacancy, along the Σ3 (111)[1-10] symmetric tilt boundary of RuAl (CsCl type)", "series": ["Vacancies, alone or with a guest, diffusing along the Σ3 (111)[1-10] symmetric tilt boundary of RuAl (CsCl type), in which the moving element changes", "Diffusion of Mg in place of Ru, with one Ru vacancy, along grain boundaries of RuAl (CsCl type), in which the boundary changes"], "method": "Plane-wave PAW r²SCAN, at a cutoff of 450 eV, with no spin–orbit coupling, zero-point energy, tunnelling or entropy. The periodic cell has 112 sites and one defect, 8.4 Å from its images. Its size is fixed, as are the atoms at its second boundary, 12.5 Å away. The perfect crystal's cell has 128 sites, and meshes that are about as dense. A learned potential proposed the defect's forms and the hops between them, some of several atoms at once, within about 4.5 Å of the boundary. An optimiser of ours then relaxed on r²SCAN's forces the forms that might be lowest, and the forms and saddles of the lowest routes, aiming at 0.03 eV/Å, on 6 k-points and with a Gaussian smearing of 0.25 eV. Those runs had no spin. Hops in which atoms pass from site to site in a ring round the cell, or that take an antisite about half its width from the rest of the defect, were left out. Each relaxed hop was traced from end to end, in steps that move no atom by more than about 1 Å, so a short one may have no points but its ends and its top. No frequencies were calculated. Each energy is a single point on 39 k-points, with a search for lower electronic states, extrapolated from a smearing of 0.15 eV. There the program solves a few k-points and interpolates to the rest, and the search's trials take a coarser mesh. The other methods are such single points on r²SCAN's deciding structures, on 39 k-points, scaled to their own volume of RuAl: PBEsol (360 eV, lengths × 0.9975) and RPBE (360 eV, lengths × 1.0131). Lengths, charges and moments are r²SCAN's. A route is a chain of hops that carries Mg on without end, at least partly along the named direction, and its migration barrier is its highest point over that defect's lowest form. A guest and its vacancy or extra atom travel together, within about half the cell's width, so routes on which they part are left out. Of the host's atoms only Ru was sent from site to site, so forms and routes with antisites weren't sought, though any that turned up count. They could raise or lower the barrier. Each migration barrier counts from the lowest state in its own cell, so where the boundary binds the mover it can have a higher one than the crystal and still carry more.", "known_errors": "In random cases without a gap, a second search, twice as hard and on another potential, changed the easiest direction's value by 0.03 eV on average (2% of the mean value), and by over 0.1 eV in 4 of 32, and the other direction's by 0.02 eV on average (1% of the mean value), and by over 0.1 eV in 3 of 32. In tests, mostly of metals' grain boundaries, a new search in a cell of about twice the area changed the easiest direction's value by 0.15 eV on average (8% of the mean value), and by over 0.1 eV in 7 of 12, and the other direction's by 0.13 eV on average (6% of the mean value), and by over 0.1 eV in 3 of 11. One ordered boundary or interface at 0 K isn't a real one, which is more disordered and has many routes. ", "lab_check": "Too few measurements could be compared to pass or fail our migration barriers in conducting compounds. The mean error of r²SCAN was 1.56 eV for 3 loosely measured activation energies of guests in films of TiN (205% of their size, with all of ours too high). Such measurements disagree widely, and a film may have open gaps between its grains.", "clean_boundary": {"method": "r²SCAN", "crystal": "CsCl type", "sigma": 3, "disorientation_deg": 60.0, "energy_J_m2": 1.557, "excess_volume_A": 0.43, "roomiest_hole_radius_A": 2.08, "roomiest_hole_radius_in_the_bulk_A": 1.67, "repeat_in_coincidence_cells": 1, "found_by": "A search of 1,140 trials on interatomic potentials, ranked by the learned PET-MAD, varied the grains' slide, the boundary's number of atoms and its repeat, at the crystal's composition. r²SCAN relaxed the lowest candidates, and this is the lowest of those that ended soundly, or the simplest that ties with it."}, "doubts": ["Some of these results are doubtful; see the notes after them."], "in_the_perfect_crystal": [{"defect": "Mg in place of Ru, with one Ru vacancy", "searched": {"PET-MAD": {"starts": 20, "forms": 6, "paths": 7}, "r²SCAN": {"forms": 5, "paths": 2, "further_tops_looked_at": 2}}, "forms": [{"form": "A", "Mg": {"neighbours_A": {"Al": [2.74, 2.74, 2.74, 2.74, 2.74, 2.74, 2.74, 2.74], "Ru": [2.88, 2.88, 2.91, 2.91, 2.91, 2.91]}, "next_atom_beyond_those_A": 4.23, "Voronoi_volume_A3": 14.7, "from_the_nearest_Ru_site_A": 0.0, "Bader_charge_e": 1.57}, "emptiest_Ru_site_before_it_was_emptied": {"neighbours_A": {"Al": [2.58, 2.58, 2.58, 2.58, 2.58, 2.58, 2.58, 2.58], "Ru": [2.98, 2.98, 2.98, 2.98, 2.98, 2.98]}, "next_atom_beyond_those_A": 4.22, "Voronoi_volume_A3": 13.3}, "nearest_atom_to_that_site_now_A": 2.57, "Mg_to_that_A": 5.97, "over_the_lowest_form_eV": {"r²SCAN": 0.0}}, {"form": "B", "Mg": {"neighbours_A": {"Al": [2.72, 2.72, 2.72, 2.72, 2.77, 2.77, 2.77, 2.78], "Ru": [2.87, 2.88, 2.88, 2.88, 2.88]}, "next_atom_beyond_those_A": 4.2, "Voronoi_volume_A3": 15.2, "from_the_nearest_Ru_site_A": 0.05, "Bader_charge_e": 1.56}, "emptiest_Ru_site_before_it_was_emptied": {"neighbours_A": {"Al": [2.58, 2.58, 2.58, 2.58, 2.58, 2.58, 2.58, 2.58], "Ru": [2.98, 2.98, 2.98, 2.98, 2.98, 2.98]}, "next_atom_beyond_those_A": 4.22, "Voronoi_volume_A3": 13.3}, "nearest_atom_to_that_site_now_A": 2.6, "Mg_to_that_A": 3.03, "over_the_lowest_form_eV": {"r²SCAN": 0.13}}, {"form": "C", "Mg": {"neighbours_A": {"Al": [2.73, 2.74, 2.74, 2.74, 2.74, 2.74, 2.75, 2.75], "Ru": [2.9, 2.9, 2.91, 2.91, 2.92, 2.92]}, "next_atom_beyond_those_A": 4.22, "Voronoi_volume_A3": 14.7, "from_the_nearest_Ru_site_A": 0.01, "Bader_charge_e": 1.57}, "emptiest_Ru_site_before_it_was_emptied": {"neighbours_A": {"Al": [2.58, 2.58, 2.58, 2.58, 2.58, 2.58, 2.58, 2.58], "Ru": [2.98, 2.98, 2.98, 2.98, 2.98, 2.98]}, "next_atom_beyond_those_A": 4.22, "Voronoi_volume_A3": 13.3}, "nearest_atom_to_that_site_now_A": 2.52, "Mg_to_that_A": 4.21, "over_the_lowest_form_eV": {"r²SCAN": 0.25}}], "main_hops": [{"hop": 1, "between_forms": ["B", "B"], "atoms_that_move_A": [["Mg", 3.07]], "Mg_at_the_top": {"neighbours_A": {"Al": [2.51, 2.51, 2.51, 2.51]}, "next_atom_beyond_those_A": 3.25, "Voronoi_volume_A3": 19.1, "Bader_charge_e": 1.55}, "top_over_its_two_ends_eV": {"r²SCAN": [1.56, 1.56]}, "top_over_the_lowest_form_eV": {"r²SCAN": 1.69}}, {"hop": 2, "between_forms": ["B", "C"], "atoms_that_move_A": [["Ru", 2.95]], "Ru_at_the_top": {"neighbours_A": {"Al": [2.38, 2.38, 2.39, 2.39]}, "next_atom_beyond_those_A": 3.25, "Voronoi_volume_A3": 17.9, "Bader_charge_e": -1.7}, "top_over_its_two_ends_eV": {"r²SCAN": [2.21, 2.09]}, "top_over_the_lowest_form_eV": {"r²SCAN": 2.34}}], "lowest_route_in_any_direction": {"hops_in_a_repeat": 5, "repeat_A": 2.98, "highest_hop": 2, "migration_barrier_eV": {"r²SCAN": 2.34, "PBEsol": 2.45, "RPBE": 2.19}}}], "at_the_boundary": [{"defect": "Mg in place of Ru, with one Ru vacancy", "searched": {"PET-MAD": {"starts": 50, "forms": 28, "paths": 62}, "r²SCAN": {"forms": 10, "paths": 9, "further_tops_looked_at": 3}}, "forms": [{"form": "A", "Mg": {"height_A": 0.81, "neighbours_A": {"Al": [2.79, 2.79, 2.8, 2.88, 2.89, 2.89, 2.89], "Ru": [2.93, 2.93, 2.93]}, "next_atom_beyond_those_A": 3.64, "Voronoi_volume_A3": 19.6, "from_the_nearest_Ru_site_A": 0.35, "Bader_charge_e": 1.52}, "emptiest_Ru_site_before_it_was_emptied": {"height_A": 1.16, "neighbours_A": {"Ru": [2.32, 2.83, 2.83, 2.83], "Al": [2.56, 2.56, 2.56, 2.6, 2.7, 2.7, 2.7]}, "next_atom_beyond_those_A": 3.96, "Voronoi_volume_A3": 13.6}, "nearest_atom_to_that_site_now_A": 1.97, "Mg_to_that_A": 1.97, "over_the_lowest_form_eV": {"r²SCAN": 0.0}}, {"form": "B", "Mg": {"height_A": 1.51, "neighbours_A": {"Ru": [2.56, 2.59, 2.66, 2.89, 2.9, 3.05], "Al": [2.67, 2.81, 2.86, 2.99, 3.14]}, "next_atom_beyond_those_A": 3.39, "Voronoi_volume_A3": 16.6, "from_the_nearest_Ru_site_A": 2.16, "Bader_charge_e": 1.58}, "antisites": ["Al on Ru, 4.2 Å from the empty site", "Mg on Al, 2.6 Å from the empty site"], "element_of_the_empty_site": "Ru", "emptiest_Ru_site_before_it_was_emptied": {"height_A": 1.16, "neighbours_A": {"Ru": [2.32, 2.83, 2.83, 2.83], "Al": [2.56, 2.56, 2.56, 2.6, 2.7, 2.7, 2.7]}, "next_atom_beyond_those_A": 3.96, "Voronoi_volume_A3": 13.6}, "nearest_atom_to_that_site_now_A": 0.1, "Mg_to_that_A": 2.64, "host_atoms_well_off_their_sites": 1, "over_the_lowest_form_eV": {"r²SCAN": 0.61}}, {"form": "C", "Mg": {"height_A": 1.19, "neighbours_A": {"Ru": [2.47, 2.75, 2.75, 2.76], "Al": [2.6, 2.67, 2.67, 2.67, 2.71, 2.71, 2.71]}, "next_atom_beyond_those_A": 3.92, "Voronoi_volume_A3": 14.2, "from_the_nearest_Ru_site_A": 0.03, "Bader_charge_e": 1.54}, "emptiest_Ru_site_before_it_was_emptied": {"height_A": 1.16, "neighbours_A": {"Ru": [2.32, 2.83, 2.83, 2.83], "Al": [2.56, 2.56, 2.56, 2.6, 2.7, 2.7, 2.7]}, "next_atom_beyond_those_A": 3.96, "Voronoi_volume_A3": 13.6}, "nearest_atom_to_that_site_now_A": 1.81, "Mg_to_that_A": 4.83, "over_the_lowest_form_eV": {"r²SCAN": 1.03}}, {"form": "D", "Mg": {"height_A": 1.74, "neighbours_A": {"Ru": [2.53, 2.58, 2.58, 2.61, 2.61, 2.76], "Al": [2.63, 3.0, 3.05, 3.05, 3.11, 3.11, 3.23]}, "next_atom_beyond_those_A": 3.7, "Voronoi_volume_A3": 15.2, "from_the_nearest_Ru_site_A": 2.47, "Bader_charge_e": 1.59}, "antisites": ["Al on Ru, 6.2 Å from the empty site", "Mg on Al, 5.2 Å from the empty site"], "element_of_the_empty_site": "Ru", "emptiest_Ru_site_before_it_was_emptied": {"height_A": 2.61, "neighbours_A": {"Al": [2.52, 2.52, 2.52, 2.61, 2.69, 2.69, 2.69, 2.76], "Ru": [2.83, 2.83, 2.83, 3.08, 3.08, 3.08]}, "next_atom_beyond_those_A": 4.22, "Voronoi_volume_A3": 13.5}, "nearest_atom_to_that_site_now_A": 2.42, "Mg_to_that_A": 4.94, "host_atoms_well_off_their_sites": 1, "over_the_lowest_form_eV": {"r²SCAN": 1.75}}], "main_hops": [{"hop": 1, "between_forms": ["B", "C"], "atoms_that_move_A": [["Al", 2.44], ["Mg", 2.15], ["Ru", 1.8]], "Mg_at_the_top": {"height_A": 1.27, "neighbours_A": {"Ru": [2.52, 2.63, 2.63, 3.19], "Al": [2.59, 2.68, 2.7, 2.83, 2.86, 3.09, 3.16]}, "next_atom_beyond_those_A": 3.64, "Voronoi_volume_A3": 16.4, "Bader_charge_e": 1.55}, "top_over_its_two_ends_eV": {"r²SCAN": [1.01, 0.58]}, "top_over_the_lowest_form_eV": {"r²SCAN": 1.62}}, {"hop": 2, "between_forms": ["B", "D"], "atoms_that_move_A": [["Ru", 2.86], ["Ru", 1.83]], "Ru_at_the_top": {"height_A": 1.71, "neighbours_A": {"Al": [2.37, 2.37, 2.45, 2.49], "Ru": [2.48]}, "next_atom_beyond_those_A": 3.1, "Voronoi_volume_A3": 16.5, "Bader_charge_e": -1.57}, "top_over_its_two_ends_eV": {"r²SCAN": [2.19, 1.05]}, "top_over_the_lowest_form_eV": {"r²SCAN": 2.8}}], "lowest_route_along_[1-10]": {"hops_in_a_repeat": 8, "repeat_A": {"[1-10]": 2.11, "[11-2]": 3.65}, "highest_hop": 2, "migration_barrier_eV": {"r²SCAN": 2.8, "PBEsol": 2.97, "RPBE": 2.65}}, "lowest_route_along_[11-2]": {"hops_in_a_repeat": 8, "repeat_A": {"[1-10]": 2.11, "[11-2]": 3.65}, "highest_hop": 2, "migration_barrier_eV": {"r²SCAN": 2.8, "PBEsol": 2.97, "RPBE": 2.65}}}], "result": {"in the perfect crystal": {"migration_barrier_eV": {"r²SCAN": 2.34, "PBEsol": 2.45, "RPBE": 2.19}}, "along [1-10]": {"migration_barrier_eV": {"r²SCAN": 2.8, "PBEsol": 2.97, "RPBE": 2.65}}, "along [11-2]": {"migration_barrier_eV": {"r²SCAN": 2.8, "PBEsol": 2.97, "RPBE": 2.65}}, "segregation_energy_eV_negative_if_bound": {"r²SCAN": -1.23, "PBEsol": -1.35, "RPBE": -1.17}, "easiest_top_over_the_lowest_state_in_the_perfect_crystal_eV": {"r²SCAN": 1.57, "PBEsol": 1.62, "RPBE": 1.49}, "easiest_direction_less_the_perfect_crystal_eV": {"r²SCAN": 0.46, "PBEsol": 0.52, "RPBE": 0.46}, "agreement": "The methods agree on the sign. In r²SCAN, PBEsol and RPBE the migration barrier is higher along the boundary. They span 0.06 eV, or 12% of the largest.", "with_the_segregation_energy_counted": {"about": "That difference plus the segregation energy is the change in the activation energy of the flux that this defect carries, while it's dilute and in equilibrium with the perfect crystal. A strongly bound one soon fills its sites, and then gains less. Another defect may carry more.", "easiest_direction_less_the_perfect_crystal_eV": {"r²SCAN": -0.78, "PBEsol": -0.83, "RPBE": -0.7}, "agreement": "The methods agree on the sign. In r²SCAN, PBEsol and RPBE that flux has a lower activation energy along the boundary. They span 0.13 eV, or 16% of the largest."}, "log10_rates": {"about": "The common logarithm of (kT/h) exp(−E/kT), per second, with that migration barrier as E. The prefactor is assumed, and entropies and correlation are left out, so it may be off by a few powers of ten. It's for a defect that is already there.", "at_100_C": {"easiest direction": {"r²SCAN": -24.9, "PBEsol": -27.2, "RPBE": -22.9, "spread": 4.3}, "perfect crystal": {"r²SCAN": -18.7, "PBEsol": -20.2, "RPBE": -16.7, "spread": 3.5}}, "at_400_C": {"easiest direction": {"r²SCAN": -7.8, "PBEsol": -9.1, "RPBE": -6.7, "spread": 2.4}, "perfect crystal": {"r²SCAN": -4.4, "PBEsol": -5.2, "RPBE": -3.2, "spread": 2.0}}}}, "structures": {"of": "Mg in place of Ru, with one Ru vacancy, at the boundary, relaxed in r²SCAN", "cell_A": [[8.4373, 0.0, 0.0], [4.2186, 7.3069, 0.0], [0.0, 0.0, 24.9677]], "boundary_at_z_A": 12.48, "symbols": "Al Al Al Al Al Al Al Al Al Al Al Al Ru Ru Ru Ru Ru Ru Ru Ru Al Al Al Al Al Al Al Al Al Al Al Al Al Al Al Al Al Al Al Al Al Al Al Al Al Al Al Al Al Al Al Al Al Al Al Al Al Al Al Al Al Al Al Al Ru Ru Ru Ru Ru Ru Ru Ru Ru Ru Ru Ru Ru Ru Ru Ru Ru Ru Ru Ru Ru Ru Ru Ru Ru Ru Ru Ru Ru Ru Ru Ru Ru Ru Ru Ru Ru Ru Ru Ru Ru Ru Ru Ru Ru Ru Mg", "lowest_form_A": [[4.22, 1.22, 0.0], [2.11, 2.44, 1.96], [2.11, 2.44, 23.01], [6.33, 4.87, 0.0], [4.22, 6.09, 1.96], [4.22, 6.09, 23.01], [8.44, 1.22, 0.0], [6.33, 2.44, 1.96], [6.33, 2.44, 23.01], [10.55, 4.87, 0.0], [8.44, 6.09, 1.96], [8.44, 6.09, 23.01], [2.11, 0.0, 1.16], [2.11, 0.0, 23.81], [4.22, 3.65, 1.16], [4.22, 3.65, 23.81], [6.33, 0.0, 1.16], [6.33, 0.0, 23.81], [8.44, 3.65, 1.16], [8.44, 3.65, 23.81], [2.11, -0.0, 3.76], [4.22, 1.22, 5.36], [2.11, 2.43, 7.12], [2.11, 0.0, 8.79], [4.29, 1.26, 10.46], [2.11, 2.76, 12.54], [4.15, 1.18, 14.45], [2.11, 0.0, 16.1], [2.11, 2.43, 17.85], [4.22, 1.22, 19.6], [2.11, -0.0, 21.2], [4.22, 3.65, 3.76], [6.33, 4.87, 5.36], [4.22, 6.09, 7.12], [4.22, 3.66, 8.74], [6.33, 4.79, 10.46], [3.94, 5.93, 12.54], [6.33, 4.95, 14.45], [4.23, 3.65, 16.26], [4.22, 6.09, 17.85], [6.33, 4.87, 19.6], [4.22, 3.65, 21.22], [6.33, -0.0, 3.75], [8.44, 1.22, 5.36], [6.33, 2.44, 7.1], [6.33, 0.0, 8.74], [8.37, 1.26, 10.46], [6.33, 2.44, 12.41], [8.5, 1.18, 14.45], [6.33, 0.01, 16.26], [6.33, 2.44, 17.84], [8.44, 1.22, 19.6], [6.33, 0.0, 21.22], [8.44, 3.65, 3.76], [10.55, 4.87, 5.36], [8.43, 6.09, 7.12], [8.44, 3.66, 8.74], [10.55, 4.87, 10.5], [8.72, 5.93, 12.54], [10.55, 4.87, 14.51], [8.43, 3.65, 16.26], [8.43, 6.09, 17.85], [10.55, 4.87, 19.62], [8.44, 3.65, 21.22], [4.22, 1.22, 2.61], [2.11, 2.43, 4.49], [2.11, 0.0, 6.26], [4.2, 1.21, 7.98], [2.11, 2.38, 9.96], [2.11, 2.45, 15.1], [4.2, 1.21, 16.96], [2.11, 0.0, 18.69], [2.11, 2.43, 20.48], [4.22, 1.22, 22.35], [6.33, 4.87, 2.61], [4.22, 6.09, 4.49], [4.21, 3.66, 6.25], [6.33, 4.89, 7.98], [4.27, 6.12, 9.95], [4.23, 3.64, 11.34], [4.26, 3.63, 13.69], [4.21, 6.08, 15.1], [6.33, 4.89, 16.96], [4.22, 3.65, 18.73], [4.22, 6.09, 20.48], [6.33, 4.87, 22.35], [8.44, 1.22, 2.61], [6.33, 2.44, 4.49], [6.33, -0.01, 6.25], [8.45, 1.21, 7.98], [6.33, 2.44, 9.76], [6.33, 0.02, 11.34], [6.33, 0.05, 13.69], [6.33, 2.44, 15.08], [8.46, 1.21, 16.96], [6.33, -0.0, 18.73], [6.33, 2.43, 20.47], [8.44, 1.22, 22.35], [10.55, 4.87, 2.61], [8.44, 6.09, 4.49], [8.44, 3.66, 6.25], [10.55, 4.87, 8.01], [8.38, 6.12, 9.95], [8.42, 3.64, 11.34], [8.39, 3.63, 13.69], [8.45, 6.08, 15.1], [10.55, 4.87, 17.01], [8.44, 3.65, 18.73], [8.44, 6.09, 20.48], [10.55, 4.87, 22.35], [2.11, 0.0, 11.68]], "top_of_the_easiest_route_A": [[4.22, 1.22, 0.0], [2.11, 2.44, 1.96], [2.11, 2.44, 23.01], [6.33, 4.87, 0.0], [4.22, 6.09, 1.96], [4.22, 6.09, 23.01], [8.44, 1.22, 0.0], [6.33, 2.44, 1.96], [6.33, 2.44, 23.01], [10.55, 4.87, 0.0], [8.44, 6.09, 1.96], [8.44, 6.09, 23.01], [2.11, 0.0, 1.16], [2.11, 0.0, 23.81], [4.22, 3.65, 1.16], [4.22, 3.65, 23.81], [6.33, 0.0, 1.16], [6.33, 0.0, 23.81], [8.44, 3.65, 1.16], [8.44, 3.65, 23.81], [2.12, -0.0, 3.78], [4.23, 1.21, 5.39], [2.13, 2.43, 7.13], [2.13, 0.01, 8.91], [4.26, 3.7, 11.21], [2.07, 2.44, 12.51], [4.27, 1.45, 14.4], [1.98, 0.06, 16.26], [2.09, 2.43, 17.84], [4.21, 1.22, 19.59], [2.09, 0.0, 21.22], [4.23, 3.65, 3.74], [6.35, 4.88, 5.37], [4.24, 6.09, 7.13], [4.26, 3.62, 8.67], [6.44, 5.02, 10.51], [4.15, 6.06, 12.53], [6.13, 4.68, 14.36], [4.2, 3.65, 16.17], [4.21, 6.09, 17.84], [6.31, 4.87, 19.58], [4.21, 3.65, 21.2], [6.34, 0.0, 3.75], [8.46, 1.21, 5.38], [6.34, 2.43, 7.15], [6.35, 0.02, 8.74], [8.63, 1.11, 10.61], [6.24, 2.47, 12.61], [8.41, 1.21, 14.39], [6.33, 0.01, 16.23], [6.29, 2.45, 17.86], [8.42, 1.22, 19.61], [6.32, 0.0, 21.21], [8.45, 3.65, 3.75], [10.56, 4.87, 5.35], [8.46, 6.09, 7.08], [8.46, 3.66, 8.72], [10.5, 4.92, 10.43], [8.67, 5.93, 12.24], [10.43, 4.92, 14.45], [8.42, 3.63, 16.22], [8.41, 6.09, 17.91], [10.53, 4.87, 19.61], [8.43, 3.65, 21.21], [4.22, 1.21, 2.62], [2.13, 2.43, 4.49], [2.12, 0.0, 6.29], [4.22, 1.2, 8.01], [2.16, 2.5, 9.88], [2.14, -0.12, 12.0], [2.05, 2.38, 15.12], [4.17, 1.19, 16.92], [2.09, -0.0, 18.73], [2.1, 2.44, 20.47], [4.22, 1.22, 22.35], [6.33, 4.87, 2.62], [4.24, 6.09, 4.5], [4.24, 3.65, 6.22], [6.35, 4.89, 8.0], [4.25, 5.99, 9.89], [4.06, 3.7, 13.58], [4.22, 6.13, 15.12], [6.32, 4.91, 16.9], [4.2, 3.65, 18.69], [4.21, 6.08, 20.47], [6.32, 4.87, 22.35], [8.44, 1.22, 2.62], [6.34, 2.43, 4.5], [6.36, 0.01, 6.24], [8.47, 1.21, 8.04], [6.34, 2.48, 9.99], [6.46, 0.04, 11.32], [6.17, -0.02, 13.64], [6.36, 2.4, 15.22], [8.39, 1.23, 17.01], [6.3, -0.01, 18.72], [6.31, 2.44, 20.47], [8.43, 1.22, 22.35], [10.55, 4.87, 2.62], [8.45, 6.09, 4.49], [8.45, 3.63, 6.24], [10.58, 4.87, 7.95], [8.49, 6.08, 9.72], [8.41, 3.57, 11.29], [8.37, 3.75, 13.63], [7.4, 6.66, 14.2], [10.52, 4.87, 16.95], [8.43, 3.66, 18.71], [8.42, 6.09, 20.49], [10.54, 4.87, 22.36], [4.15, 1.1, 10.77]]}, "notes_on_the_results": {"doubts": ["For Mg in place of Ru, with one Ru vacancy, at the boundary: its route along [1-10] passes a form with an atom on another element's site, and such routes weren't sought systematically.", "For Mg in place of Ru, with one Ru vacancy, at the boundary: its route along [11-2] passes a form with an atom on another element's site, and such routes weren't sought systematically."]}, "run_times": ["search for forms and paths on the learned potential PET-MAD, 2 runs (111 atoms): 23 to 888 s each on 16 vCPUs (AMD EPYC, AMD EPYC 9755).", "r²SCAN relaxations of forms, paths and saddles in the DFT code, 8 runs (111 atoms): 10 to 80 s each on one H100.", "force constants on the learned potential PET-MAD, from which DFT's optimiser starts, 5 runs (111 atoms): 29 to 143 s each on 8 vCPUs (AMD EPYC, AMD EPYC 9755, Intel Xeon).", "search for forms and paths on the learned potential PET-MAD, 11 runs (111 to 127 atoms): 1 to 230 s each on 8 vCPUs (AMD EPYC, AMD EPYC 9755, Intel Xeon).", "r²SCAN single point, with a search for lower electronic states, in the DFT code, 7 runs (111 to 112 atoms): 464 to 1,245 s each on 8 vCPUs (AMD EPYC, AMD EPYC 9755).", "PBEsol stresses of the perfect crystal, for its lattice, in the DFT code (2 atoms): 5 s on 16 vCPUs (AMD EPYC).", "PBEsol single point, with a search for lower electronic states, in the DFT code, 3 runs (111 to 112 atoms): 267 to 439 s each on 8 vCPUs (AMD EPYC, AMD EPYC 9755).", "RPBE stresses of the perfect crystal, for its lattice, in the DFT code (2 atoms): 5 s on 16 vCPUs (AMD EPYC).", "RPBE single point, with a search for lower electronic states, in the DFT code, 3 runs (111 to 112 atoms): 218 to 460 s each on 8 vCPUs (AMD EPYC, AMD EPYC 9755).", "r²SCAN relaxations of forms, paths and saddles in the DFT code, 6 runs (127 atoms): 172 to 540 s each on 8 vCPUs (AMD EPYC 9755).", "r²SCAN single point, with a search for lower electronic states, in the DFT code, 5 runs (127 atoms): 33 to 55 s each on one H100.", "PBEsol single point, with a search for lower electronic states, in the DFT code, 2 runs (127 atoms): 18 to 19 s each on one H100.", "RPBE single point, with a search for lower electronic states, in the DFT code, 2 runs (127 atoms): 19 to 22 s each on one H100.", "r²SCAN single point, with a search for lower electronic states, in the DFT code (128 atoms): 28 s on one H200.", "PBEsol single point, with a search for lower electronic states, in the DFT code (128 atoms): 17 s on one H200.", "RPBE single point, with a search for lower electronic states, in the DFT code (128 atoms): 17 s on one H200."]}